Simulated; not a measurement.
{"formula": "BaNbO2(AsO4)", "space_group": "P2_1/c", "property": "band gap", "method": {"name": "HSE06, without phonons or spin–orbit coupling, but for the values that name the coupling", "program": "dft"}, "notes": ["HSE06's band edges were sought on its k-mesh, at points where the ground state's bands lie at or near their edges, and where its own levels pointed to a narrower gap. So a place that symmetry doesn't fix is usually taken from those bands, and is only rough.", "Coordinates of k are in the reciprocal axes of the conventional cell."], "values": {"band_gap_eV": 5.28, "gap_type": "indirect, but nearly direct", "valence_top_at": "zone-boundary point k = (0.5, 0.5, −0.5)", "conduction_bottom_at": "zone-boundary point k = (0.5, 0, 0)", "least_direct_gap_eV": 5.3, "least_direct_gap_at": "near k = (0.5, 0.44, 0)", "band_gap_with_spin_orbit_eV": 5.27}, "structure": {"cell": {"a": 5.97, "b": 10.432, "c": 9.033, "beta": 91.77}, "sites": [["Ba", "4e", 0.1283, 0.1959, 0.4267], ["Nb", "4e", 0.3489, 0.5955, 0.4095], ["As", "4e", 0.3388, 0.6046, 0.7884], ["O", "4e", 0.0851, 0.6491, 0.3356], ["O", "4e", 0.1224, 0.5677, 0.8898], ["O", "4e", 0.2574, 0.6592, 0.6167], ["O", "4e", 0.3299, 0.0749, 0.9665], ["O", "4e", 0.4881, 0.0352, 0.2756], ["O", "4e", 0.4924, 0.2205, 0.6357]], "relaxed_in": "r²SCAN", "starting_structure": "a guess, made by putting other elements into another crystal's structure, and relaxing or resizing it with learned potentials"}, "ground_state": {"method": "r²SCAN", "program": "dft", "energy_above_hull_meV_per_atom": 0, "band_gap_eV": 4.14, "magnetic_order": "none"}, "notes_on_the_results": {"notes": ["The gap with spin–orbit coupling is HSE06's, less the 0.01 eV that the coupling takes from the gap in r²SCAN on this structure."], "on_the_method": {"known_error": "In our tests on 35 oxides of early transition metals to which it gave over 4 eV, HSE06's gap was always wider than the measured one, mostly an edge of absorption, by 1.0 eV on average."}}, "run_times": {"this_property": ["HSE06 single point with band energies (36 atoms, 8 k-points, bands at 5 k-points): 29 s on 16 vCPUs (AMD EPYC).", "r²SCAN+SOC single point with band energies (36 atoms, 24 k-points, with a search for the band edges over many further k-points): 43 s on 16 vCPUs (AMD EPYC).", "Together these used 19 vCPU-minutes.", "Of these, the runs added for a study of the band edges with spin–orbit coupling (methods run: r²SCAN+SOC) used 11 vCPU-minutes.", "A calculation may also rest on runs that weren't added for it."]}}